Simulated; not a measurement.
{"series": "Adsorption of EtOH on H-ended Si, beyond DFT", "what_changes": "the face", "about": "These values are gathered from the members' own records, and the series may have further members that aren't given here. A pair of members is compared in the methods that have both. The methods disagree on it if two put it in opposite orders, each by more than any stated margin, and it's otherwise too close to tell if one is within that margin. Signs are counted likewise. A percentage is null where the mean size is within the margin. Agreement between methods doesn't show that they're right.", "quantities": [{"quantity": "adsorption energy, in eV", "methods_and_checks": ["Plane-wave PAW DFT, with one adsorbate in a periodic slab's cell. A learned potential proposed the poses, r²SCAN+rVV10 relaxed the best, and the other functionals took its lowest structure, which they relaxed again on metals and left as it was elsewhere, so another form may be lower in them. Each value is for the lowest structure found in which the adsorbate stays whole, counted from the clean slab and the free adsorbate, and is negative for binding. A member that reacted in every start, or in effect in its lowest structure, is missing. Reactions weren't searched for and no barrier was calculated, so a member with no remark on a lower product may be only metastable too. Members can also differ in their cell, as each one's coverage shows, and unlike surfaces in their slab's thickness and in how fully they're ended. The methods beyond DFT are single points on r²SCAN+rVV10's structures. The RPA takes the whole slab and PBEsol's orbitals, and rSE adds renormalised single excitations. A CCSD(T)-corrected value is RPA+rSE's on the slab, or failing that r²SCAN+rVV10's, plus CCSD(T)'s difference from it on a capped cluster."], "members": [{"member": "Si(100)-(2×1), with one H on each dimer atom", "note": "0.8 per nm²; no bond to the surface; in r²SCAN+rVV10 its class is unchecked against measurements; in CCSD(T) its class is unchecked against measurements", "CCSD(T)-corrected": -0.31, "RPA+rSE": -0.35, "RPA": -0.23, "r²SCAN+rVV10": -0.33, "rev-vdW-DF2": -0.3, "RPBE-D3": -0.26, "HSE06-D3": -0.33, "ωB97M-V": -0.39}, {"member": "Si(111), with one H on each top Si atom", "note": "0.9 per nm²; no bond to the surface; in r²SCAN+rVV10 its class is unchecked against measurements; in CCSD(T) its class is unchecked against measurements", "CCSD(T)-corrected": -0.2, "RPA+rSE": -0.22, "RPA": -0.14, "r²SCAN+rVV10": -0.22, "rev-vdW-DF2": -0.21, "RPBE-D3": -0.21, "HSE06-D3": -0.24, "ωB97M-V": -0.25}], "agreement": {"margin": 0.05, "all methods": {"on_each_member's_sign": {"agree": 2, "disagree": 0}, "on_each_pair's_order": {"agree": 0, "disagree": 0, "too_close_to_tell": 1}}, "RPA+rSE against CCSD(T)-corrected": {"on_each_member's_sign": {"agree": 2, "disagree": 0}, "on_each_pair's_order": {"agree": 1, "disagree": 0}, "mean_difference": -0.03, "mean_absolute_difference_as_percent_of_the_mean_size": 11.8, "mean_absolute_difference_in_changes_between_members_as_percent_of_their_mean_size": 18.2}, "RPA against CCSD(T)-corrected": {"on_each_member's_sign": {"agree": 2, "disagree": 0}, "on_each_pair's_order": {"agree": 1, "disagree": 0}, "mean_difference": 0.07, "mean_absolute_difference_as_percent_of_the_mean_size": 27.5, "mean_absolute_difference_in_changes_between_members_as_percent_of_their_mean_size": 18.2}, "r²SCAN+rVV10 against CCSD(T)-corrected": {"on_each_member's_sign": {"agree": 2, "disagree": 0}, "on_each_pair's_order": {"agree": 1, "disagree": 0}, "mean_difference": -0.02, "mean_absolute_difference_as_percent_of_the_mean_size": 7.8, "mean_absolute_difference_in_changes_between_members_as_percent_of_their_mean_size": 0.0}, "rev-vdW-DF2 against CCSD(T)-corrected": {"on_each_member's_sign": {"agree": 2, "disagree": 0}, "on_each_pair's_order": {"agree": 1, "disagree": 0}, "mean_difference": 0.0, "mean_absolute_difference_as_percent_of_the_mean_size": 3.9, "mean_absolute_difference_in_changes_between_members_as_percent_of_their_mean_size": 18.2}, "RPBE-D3 against CCSD(T)-corrected": {"on_each_member's_sign": {"agree": 2, "disagree": 0}, "on_each_pair's_order": {"agree": 0, "disagree": 0, "too_close_to_tell": 1}, "mean_difference": 0.02, "mean_absolute_difference_as_percent_of_the_mean_size": 11.8, "mean_absolute_difference_in_changes_between_members_as_percent_of_their_mean_size": 54.5}, "HSE06-D3 against CCSD(T)-corrected": {"on_each_member's_sign": {"agree": 2, "disagree": 0}, "on_each_pair's_order": {"agree": 1, "disagree": 0}, "mean_difference": -0.03, "mean_absolute_difference_as_percent_of_the_mean_size": 11.8, "mean_absolute_difference_in_changes_between_members_as_percent_of_their_mean_size": 18.2}, "ωB97M-V against CCSD(T)-corrected": {"on_each_member's_sign": {"agree": 2, "disagree": 0}, "on_each_pair's_order": {"agree": 1, "disagree": 0}, "mean_difference": -0.065, "mean_absolute_difference_as_percent_of_the_mean_size": 25.5, "mean_absolute_difference_in_changes_between_members_as_percent_of_their_mean_size": 27.3}}}]}